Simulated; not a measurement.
{"formula": "Ba(PF6)2", "space_group": "P1", "property": "effective masses", "method": {"name": "r²SCAN+rVV10 without spin–orbit coupling or phonons, as the bare bands' conductivity masses, averaged over each edge's carriers at 300 K", "program": "The DFT code and BoltzTraP2 26.3.1", "known_error": "We have no test on bands as narrow as its holes', whose masses depend strongly on the functional, and whose real carriers often hop as small polarons, while in our tests the electrons' masses of 12 semiconductors were 8% off HSE06's."}, "notes": ["A carrier's mass is the harmonic mean over directions.", "The distance to the next band is the least at one k-point, among the states within 0.1 eV of the edge.", "A density-of-states mass gives the effective density of states at 300 K, and can lie under the conductivity mass where a band isn't parabolic.", "Values are capped at 50 mₑ. A heavier mass is only rough, and the interpolation's noise can make it far too light.", "Coordinates of k are in the reciprocal axes of the conventional cell.", "The remaining notes are on the crystal's structure and ground state.", "The gap of a halide in r²SCAN+rVV10 is typically 25 to 35% too narrow, by our tests."], "caution": "The crystal's structure or ground state is in some doubt; see the notes after the results.", "values": {"electron_mass_mₑ": 0.74, "electron_masses_by_direction_mₑ": {"at 3° from a": 0.61, "at 8° from the normal to the ac plane": 0.72, "at 3° from the normal to the ab plane": 0.98}, "electron_mass_within_layers_mₑ": 0.66, "electron_density_of_states_mass_mₑ": 0.73, "effective_density_of_conduction_states_at_300_K_per_cm3": 1.6e+19, "conduction_bottom_at": "Γ", "distance_to_the_next_conduction_band_eV": 1.18, "hole_mass_mₑ": 48, "hole_masses_by_direction_mₑ": {"at 7° from the normal to the ab plane": 20, "at 6° from [110]": "over 50", "at 6° from [1−10]": "over 50"}, "hole_mass_within_layers_mₑ": "over 50", "hole_density_of_states_mass_mₑ": 31, "effective_density_of_valence_states_at_300_K_per_cm3": 4.3e+21, "valence_top_at": "zone-boundary point k = (0, 0.5, 0.5)", "distance_to_the_next_valence_band_eV": 0.01}, "structure": {"cell": {"a": 4.882, "b": 5.212, "c": 9.228, "alpha": 76.11, "beta": 74.83, "gamma": 61.99}, "sites": [["Ba", "1a", 0, 0, 0], ["P", "1a", 0.3052, 0.31, 0.2643], ["P", "1a", 0.3079, 0.4551, 0.7344], ["F", "1a", -0.031, 0.5045, 0.206], ["F", "1a", 0.0322, 0.5308, 0.8964], ["F", "1a", 0.0827, 0.7476, 0.6496], ["F", "1a", 0.1663, 0.1443, 0.4027], ["F", "1a", 0.2491, 0.5617, 0.3493], ["F", "1a", 0.1457, 0.2701, 0.7053], ["F", "1a", 0.459, 0.6256, 0.7912], ["F", "1a", 0.3771, 1.0622, 0.1544], ["F", "1a", 0.4601, 0.4747, 0.1029], ["F", "1a", 0.5193, 0.1521, 0.8441], ["F", "1a", 0.5766, 0.3668, 0.5955], ["F", "1a", 0.6604, 0.1162, 0.2947]], "relaxed_in": "r²SCAN+rVV10", "starting_structure": "a guess, made by putting other elements into another crystal's structure, and relaxing or resizing it with learned potentials"}, "ground_state": {"method": "r²SCAN+rVV10", "program": "dft", "energy_above_hull_meV_per_atom": 0, "magnetic_order": "none"}, "notes_on_the_results": {"notes": ["Holes, whose edge lies at the zone-boundary point k = (0, 0.5, 0.5): 19.5 mₑ at 7° from the normal to the ab plane, 170 at 6° from [110] and 220 at 6° from [1−10], with a harmonic mean of 48.4. Within the layers the mass runs from 150 mₑ at 9° from [110] to 210 at 4° from [1−10], with a harmonic mean of 180. Their density-of-states mass, with all bands and valleys, is 30.7 mₑ. At the edge's own wavevector, the next band lies 0.12 eV lower. Among the states within 0.1 eV of the edge, that vertical distance falls to about 0.01 eV.", "The remaining notes are on the crystal's structure and ground state.", "The crystal's relaxation moved far from the starting structure.", "Learned potentials relaxed some other structures of this formula and put them higher, and DFT didn't calculate them, so one may still be lower."]}, "run_times": {"this_property": ["r²SCAN+rVV10 single point with band energies, 5 runs (15 atoms, 60 k-points): from 13 s to 30 s (both of those: bands at 320 k-points) on 16 vCPUs (AMD EPYC), summing to 1.9 min.", "BoltzTraP2, band interpolation and Boltzmann transport (15 atoms, 7 bands, 674 irreducible k-points): 10 s on 4 vCPUs (AMD EPYC).", "Together these used 31 vCPU-minutes."]}}